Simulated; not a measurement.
{"series": "Adsorption of O3 on bixbyite In₂O₃(111)", "what_changes": "how the surface is ended", "about": "These values are gathered from the members' own records, and the series may have further members that aren't given here. A pair of members is compared in the methods that have both. The methods disagree on it if two put it in opposite orders, each by more than any stated margin, and it's otherwise too close to tell if one is within that margin. Signs are counted likewise. A percentage is null where the mean size is within the margin. Agreement between methods doesn't show that they're right.", "quantities": [{"quantity": "adsorption energy, in eV", "methods_and_checks": ["Plane-wave PAW DFT, with one adsorbate in a periodic slab's cell. A learned potential proposed the poses, r²SCAN+rVV10 relaxed the best, and the other functionals took its lowest structure, which they relaxed again on metals and left as it was elsewhere, so another form may be lower in them. Each value is for the lowest structure found in which the adsorbate stays whole, counted from the clean slab and the free adsorbate, and is negative for binding. A member that reacted in every start, or in effect in its lowest structure, is missing. Reactions weren't searched for and no barrier was calculated, so a member with no remark on a lower product may be only metastable too. Members can also differ in their cell, as each one's coverage shows, and unlike surfaces in their slab's thickness and in how fully they're ended."], "members": [{"member": "bare bixbyite In₂O₃(111)", "note": "0.6 per nm²; O bonded to the surface's In at 2.32 Å; the search also met a lower product of a reaction, at -1.46 eV in r²SCAN+rVV10; its own record has a doubt", "r²SCAN+rVV10": -1.21, "rev-vdW-DF2": -0.63, "RPBE-D3": -0.35, "HSE06-D3": -0.96, "ωB97M-V": -1.08}, {"member": "fluorinated bixbyite In₂O₃(111), with 3.4 bridging F per nm²", "note": "0.6 per nm²; O bonded to the surface's In at 2.36 Å; its class is unchecked against measurements", "r²SCAN+rVV10": -0.82, "rev-vdW-DF2": -0.63, "RPBE-D3": -0.43, "HSE06-D3": -0.42, "ωB97M-V": -0.47}, {"member": "fluorinated bixbyite In₂O₃(111), with 10.1 F per nm²", "note": "0.6 per nm²; O bonded to the surface's In at 2.39 Å; its class is unchecked against measurements", "r²SCAN+rVV10": -0.72, "rev-vdW-DF2": -0.53, "RPBE-D3": -0.31, "HSE06-D3": -0.38, "ωB97M-V": -0.51}, {"member": "hydroxylated bixbyite In₂O₃(111), with 3.4 bridging OH per nm²", "note": "0.6 per nm²; O bonded to the surface's In at 2.40 Å; its class is unchecked against measurements", "r²SCAN+rVV10": -0.84, "rev-vdW-DF2": -0.67, "RPBE-D3": -0.46, "HSE06-D3": -0.33, "ωB97M-V": -0.3}], "agreement": {"margin": 0.05, "all methods": {"on_each_member's_sign": {"agree": 4, "disagree": 0}, "on_each_pair's_order": {"agree": 0, "disagree": 3, "too_close_to_tell": 3}}, "rev-vdW-DF2 against r²SCAN+rVV10": {"on_each_member's_sign": {"agree": 4, "disagree": 0}, "on_each_pair's_order": {"agree": 3, "disagree": 0, "too_close_to_tell": 3}, "mean_difference": 0.282, "mean_absolute_difference_as_percent_of_the_mean_size": 31.5, "mean_absolute_difference_in_changes_between_members_as_percent_of_their_mean_size": 82.6}, "RPBE-D3 against r²SCAN+rVV10": {"on_each_member's_sign": {"agree": 4, "disagree": 0}, "on_each_pair's_order": {"agree": 2, "disagree": 2, "too_close_to_tell": 2}, "mean_difference": 0.51, "mean_absolute_difference_as_percent_of_the_mean_size": 56.8, "mean_absolute_difference_in_changes_between_members_as_percent_of_their_mean_size": 98.0}, "HSE06-D3 against r²SCAN+rVV10": {"on_each_member's_sign": {"agree": 4, "disagree": 0}, "on_each_pair's_order": {"agree": 3, "disagree": 0, "too_close_to_tell": 3}, "mean_difference": 0.375, "mean_absolute_difference_as_percent_of_the_mean_size": 41.8, "mean_absolute_difference_in_changes_between_members_as_percent_of_their_mean_size": 56.4}, "ωB97M-V against r²SCAN+rVV10": {"on_each_member's_sign": {"agree": 4, "disagree": 0}, "on_each_pair's_order": {"agree": 3, "disagree": 1, "too_close_to_tell": 2}, "mean_difference": 0.307, "mean_absolute_difference_as_percent_of_the_mean_size": 34.3, "mean_absolute_difference_in_changes_between_members_as_percent_of_their_mean_size": 91.9}}}]}